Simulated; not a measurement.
{"formula": "GaCr3S5", "space_group": "P1", "property": "magnetic ground state among collinear orders", "method": {"name": "r²SCAN", "program": "dft", "known_error": "On insulators without a U in our tests, it told rightly whether a magnet has a net moment or is an antiferromagnet in 124 of 135, missed measured ordered moments by 0.4 μB on average, and gave an order to 9 of 22 that really have none. Its competing phases and elements may have used any of our builds. Put on one zero, their energies agreed within 0.13 meV per atom in nine of ten, but about one magnetic run in fifty ended in another state."}, "notes": ["The moments are spins alone, and a site's is that within a sphere whose radius is about 0.4 of its atom's shortest bond.", "A label such as Cr4 counts that element's sites, in the structure's order."], "caution": "Some of these results are doubtful; see the notes after them.", "structure": {"cell": {"a": 3.474, "b": 9.839, "c": 10.857, "alpha": 106.14, "beta": 99.16, "gamma": 99.99}, "sites": [["Ga", "1a", 0, 0, 0], ["Ga", "1a", 0.4084, 0.3085, 0.4071], ["Cr", "1a", 0.1941, 0.6491, 0.2005], ["Cr", "1a", 0.4588, 0.3972, 0.9849], ["Cr", "1a", 0.4752, 0.5945, 0.8162], ["Cr", "1a", 0.6972, 0.1546, 0.7037], ["Cr", "1a", 0.9197, 0.7141, 0.5892], ["Cr", "1a", 0.9408, 0.9109, 0.4319], ["S", "1a", 0.0227, 0.3842, 0.1261], ["S", "1a", 0.0582, 0.7634, 0.8207], ["S", "1a", 0.1255, 0.1662, 0.551], ["S", "1a", 0.2696, 0.1454, 0.8565], ["S", "1a", 0.3363, 0.5445, 0.5843], ["S", "1a", 0.3688, 0.9131, 0.2858], ["S", "1a", 0.5152, 0.8942, 0.5973], ["S", "1a", 0.6225, 0.6559, 0.0517], ["S", "1a", 0.7713, 0.6516, 0.3526], ["S", "1a", 0.8818, 0.4141, 0.8143]], "relaxed_in": "r²SCAN", "starting_structure": "a guess, made by putting other elements into another crystal's structure, and relaxing or resizing it with learned potentials"}, "values": {"magnetic_order": "ferrimagnetic", "kind_of_order_is_decided_in_this_method": false, "net_moment_μB_per_formula_unit": 3.0, "magnetisation_T": 0.2, "site_moments_μB": {"Cr4": 2.74, "Cr1": -2.64, "Cr5": 2.69, "Cr3": 2.74, "Cr2": 2.67, "Cr6": -2.66, "S10": -0.06, "S6": 0.1, "S1": -0.04, "S2": -0.08, "S5": -0.08, "S4": -0.07, "S9": 0.05}, "list_of_orders": [{"order": "the ground state's order (spins opposed in all of the Cr5–Cr6 pairs at 2.92 Å, none of the Cr2–Cr3 pairs at 3.02 Å, none of the Cr3–Cr5 pairs at 3.47 Å, all of the Cr4–Cr6 pairs at 3.57 Å, all of the Cr1–Cr3 pairs at 4.35 Å, all of the Cr1–Cr5 pairs at 4.37 Å and all of the Cr5–Cr6 pairs at 4.54 Å)", "energy_meV_per_magnetic_atom": -22}, {"order": "spins opposed in all of the Cr5–Cr6 pairs at 2.92 Å, none of the Cr2–Cr3 pairs at 3.02 Å, none of the Cr3–Cr5 pairs at 3.47 Å, none of the Cr4–Cr6 pairs at 3.57 Å, all of the Cr1–Cr3 pairs at 4.35 Å, all of the Cr1–Cr5 pairs at 4.37 Å and all of the Cr5–Cr6 pairs at 4.54 Å", "energy_meV_per_magnetic_atom": -22}, {"order": "spins opposed in all of the Cr5–Cr6 pairs at 2.92 Å, all of the Cr2–Cr3 pairs at 3.02 Å, none of the Cr3–Cr5 pairs at 3.47 Å, all of the Cr4–Cr6 pairs at 3.57 Å, none of the Cr1–Cr3 pairs at 4.35 Å, all of the Cr1–Cr5 pairs at 4.37 Å and all of the Cr5–Cr6 pairs at 4.54 Å", "energy_meV_per_magnetic_atom": -21}, {"order": "parallel spins", "energy_meV_per_magnetic_atom": 0}]}, "ground_state": {"method": "r²SCAN", "program": "dft", "energy_above_hull_meV_per_atom": 80}, "notes_on_the_results": {"notes": ["By their coarse meshes of k-points, the list's energies can be several meV off.", "The crystal's relaxation began in space group C2/m with 18 atoms in the primitive cell, and didn't keep that symmetry.", "The magnetic order is undecided, since the lowest states are too close to rank with confidence. One of them has opposed spins and no net moment, and the values are for another. Spins are opposed in all of the Cr5–Cr6 pairs at 2.92 Å and in none of the Cr2–Cr3 pairs at 3.02 Å.", "No state is clearly lower than this one, of those found from 62 collinear starts. The list's distances and energies, per Cr, are from rougher runs with fewer k-points, on one structure close to the final one. With the two compared states relaxed and with the full k-points, this state lies 10.1 meV per Cr below parallel spins. With the full k-points, and relaxed, the order that promised the most (at −22 in the rougher runs) lies 0.7 meV per Cr below this state. The list leaves out further states, from −15.3 up.", "Parallel spins gain 14.7 meV per Cr by a distortion that changes the crystal's symmetry, to which an opposed order led, and the comparison allows for that.", "Without a U, the gap in r²SCAN of a compound with moments on an open d shell can be several times too narrow."]}}